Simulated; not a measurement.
{"material": "P6₃/mcm Sc₅Si₃(10-11) on Pbca ZnSb(001)", "family": "metals on semiconductors and insulators", "design": {"substrate": "ZnSb", "film": "Sc5Si3", "fit": 1}, "method": "One abrupt interface between two stoichiometric slabs in vacuum, at 0 K, with the film strained to the substrate. Indices are on the axes of each space group's standard setting. Each crystal was relaxed beforehand in r²SCAN+rVV10 in VASP. The learned potential PET-MAD ranked its faces and endings, and with D3 chose the arrangement, and but for magnetic metals and some other magnets set the film's thinning and inner displacements and each slab's far face, which DFT holds as they are. r²SCAN+rVV10 in our DFT code (PAW, 480 eV, dipole correction) relaxed up to 6 Å on each side of the interface, and the same atoms of each slab alone, for up to three pairs of endings. The values are those of the pair with the highest work of separation less the cost of its two cuts, which is the potential's less what the bare slabs gain in DFT. Band edges are those of the unstrained bulk crystals in HSE06, plus any spin–orbit shift, lined up by the atoms' potentials in each slab's middle, and followed to the interface along any field there. The spin–orbit shifts of ZnSb are from r²SCAN in VASP.", "check_against_measurements": {"summary": "The barriers were compared with published measurements on 249 pairs, whatever face was measured and with a pair's two barriers related by its measured gap, and were 0.45 eV off for electrons and 0.53 for holes (root mean square), with the largest misses on wide gaps. Their differences between two substrates under one metal beat predicting none, though for electrons only narrowly without the gaps of over 5 eV, but those between two metals on one substrate didn't: they were 0.44 eV off against 0.38, though 70% of those measured at 0.2 eV or more had the right sign. The works were compared with those of 62 pairs, mostly from liquid drops on ceramics or glass and then raised by 28% (the median by which the solid metals' calculated surface energies exceed their liquids' measured surface tensions), and were 0.76 J/m² too high on average, most of all on nitrides, SiC and diamond, and their differences were worse than predicting none (1.04 against 0.54 J/m²). The dipole is unchecked. Where two metals' barriers were calculated to differ by 0.65 eV or more, the measured difference was typically a third of that, so a ranking of metals is the calculation's, and may not hold in real contacts. The 25 electron barriers that were calculated at 0.6 eV or less, with 1.5 eV or more for holes, were 0.5 eV too low on average. About a fifth of the library was added after this comparison: most of its magnets, ordered alloys and semimetals, every crystal of over 24 atoms, and those with Pr, Nd or a noble gas. Eleven electron barriers with those metals, seven of them Cr's, were then 0.77 eV off, or 0.43 without Cr on BN, which was 2.2 eV too low. Three more were stopped unfinished.", "properties": {"electron barrier": {"bar": "missed, with an error in a change of substrate of 0.63 eV, against a bar of 0.40 and 1.31 for predicting no change", "least_change_taken_as_resolved": "0.65 eV"}, "hole barrier": {"bar": "missed, with an error in a change of substrate of 0.80 eV, against a bar of 0.40 and 1.71 for predicting no change", "least_change_taken_as_resolved": "0.8 eV"}}, "failed": {"a barrier's change between two metals on one substrate": "an error of 0.44 eV, against a bar of 0.40 and 0.38 for predicting no change", "work of separation": "an error in a change of 1.04 J/m², against a bar of 0.45 and 0.54 for predicting no change"}}, "known_limit": "Against measurements of liquid metals on crystals with a gap, this method's works of separation did worse than predicting no change. They are those of ideal, clean faces, and can be many times the measured ones, above all on diamond, SiC and nitrides.", "warnings": ["Nothing tests how far the two crystals would react in time, or whether this interface could be grown. Other faces, endings or oxygen contents can give very different values."], "caution": "Some of these results are doubtful; see the notes after them.", "substrate": {"formula": "ZnSb", "space_group": "Pbca", "lattice_lengths_A": [6.194, 7.691, 8.097], "face": "(001)", "cells_in_the_ending": 1, "outer_planes_before_relaxing": "Zn₂Sb₂, Zn₂Sb₂ at 2.0 Å", "on_the_relaxed_bare_face": "each element's outermost atom lies at a depth of 0.0 Å for Sb and 0.9 Å for Zn", "hse06_gap_eV": 0.57, "r2scan_rvv10_gap_without_spin_orbit_coupling_eV": 0.43, "spin_orbit_coupling_included": true, "bare_ionisation_energy_eV": 4.57, "bare_electron_affinity_eV": 3.99}, "film": {"formula": "Sc5Si3", "space_group": "P6_3/mcm", "lattice_lengths_A": [7.882, 7.882, 5.826], "face": "(10-11)", "cells_in_the_ending": 1, "outer_planes_before_relaxing": "Sc, ScSi at 0.7 Å, ScSi at 1.1 Å, ScSi at 1.6 Å (the cut goes through a plane of Sc₂, and leaves it partly filled, with Sc)", "on_the_relaxed_bare_face": "each element's outermost atom lies at a depth of 0.0 Å for Sc and 0.4 Å for Si", "note": "The lattice lengths are the unstrained crystal's, and the bare levels the strained film's.", "bare_work_function_eV": 3.33}, "fit": "2 cells of Sc₅Si₃(10-11) on 3 of ZnSb(001), with [1-210] along [010], in 142.9 Å² and 240 atoms; the film is strained by +3.5% and −2.4% in the plane and +0.0% along its normal", "values": {"electron_barrier_eV": 0.51, "hole_barrier_eV": 0.07, "work_of_separation_J_per_m2": 1.84, "shortest_distance_across_A": 2.44, "interface_dipole_eV": -1.17}, "standard_errors": {"work_of_separation_J_per_m2": 0.03, "electron_barrier_eV": 0.2, "hole_barrier_eV": 0.2, "interface_dipole_eV": 0.2, "shortest_distance_across_A": 0.04}, "definitions": {"electron_barrier_eV": "The substrate's conduction edge less the Fermi level.", "hole_barrier_eV": "The Fermi level less the substrate's valence edge.", "work_of_separation_J_per_m2": "The energy to part the interface into two relaxed slabs, with the film still strained.", "shortest_distance_across_A": "The shortest distance between an atom of the substrate and one of the film.", "interface_dipole_eV": "How far joining raises the film's levels against the substrate's, from where a common vacuum level puts them.", "standard_errors": "Rough allowances for tied endings, a field in a slab, charge in r²SCAN's bands or a semimetal's gap on the k-mesh. They aren't statistical, and leave out the method's own error."}, "search": ["the learned potential PET-MAD, with D3's dispersion, relaxed 48 placings of 3 pairs of endings, and has a work of separation of 1.99 J/m² for this one", "ZnSb ends, before relaxing and in one cell of its face, in Zn₂Sb₂, Zn₂Sb₂ at 2.0 Å", "Sc₅Si₃ ends, before relaxing and in one cell of its face, in Sc, ScSi at 0.7 Å, ScSi at 1.1 Å, ScSi at 1.6 Å (the cut goes through a plane of Sc₂, and leaves it partly filled, with Sc)"], "other_endings": ["in the same DFT with Sc₅Si₃ ending in ScSi, Sc₂ at 0.7 Å, ScSi at 1.4 Å, ScSi at 1.8 Å, which ranks 0.06 J/m² behind: electron barrier 0.52 eV, hole barrier 0.06 eV, dipole −1.13 eV and work of separation 1.78 J/m², with a bare work function of 3.38 eV for Sc₅Si₃ and Si–Zn nearest across (its joined cell's furthest atom, of Sb, moved 1.93 Å; less sure, for charge in r²SCAN's own bands and a rearranged joined cell)", "in the same DFT with Sc₅Si₃ ending in ScSi, ScSi at 0.4 Å, Sc₂ at 1.1 Å, ScSi at 1.8 Å, which ranks 0.38 J/m² behind: electron barrier 0.33 eV, hole barrier 0.25 eV, dipole −0.54 eV and work of separation 1.45 J/m², with a bare work function of 3.77 eV for Sc₅Si₃ and Si–Zn nearest across (its joined cell's furthest atom, of Zn, moved 2.16 Å; less sure, for a rearranged joined cell)", "another pair of endings ties with the first, in this ranking or in the potential's alone, so its values could have come first"], "bonding": "shortest distance across 2.44 Å (Si–Zn, the film's atom first); contacts within 1.17 times their covalent radii and 0.7 Å of both atoms' shortest: Si–Zn 4.2 per nm² at 2.44–2.71 Å, Si–Sb 2.1 per nm² at 2.73–2.88 Å, Sc–Zn 14.0 per nm² at 2.77–3.20 Å, Sc–Sb 14.7 per nm² at 2.79–3.41 Å", "structure": {"cell_A": [[0.0, 7.692, 0.0], [-18.582, 0.0, 0.0], [0.0, 0.0, 50.4]], "symbols": "Zn Zn Sb Sb Sb Sb Zn Zn Zn Zn Sb Sb Sb Sb Zn Zn Zn Zn Sb Sb Sb Sb Zn Zn Zn Zn Sb Sb Sb Sb Zn Zn Zn Zn Sb Sb Sb Sb Zn Zn Zn Zn Sb Sb Sb Sb Zn Zn Zn Zn Sb Sb Sb Sb Zn Zn Zn Zn Sb Sb Sb Sb Zn Zn Zn Zn Sb Sb Sb Sb Zn Zn Zn Zn Sb Sb Sb Sb Zn Zn Zn Zn Sb Sb Sb Sb Zn Zn Zn Zn Sb Sb Sb Sb Zn Zn Zn Zn Sb Sb Sb Sb Zn Zn Zn Zn Sb Sb Sb Sb Zn Zn Zn Zn Sb Sb Sb Sb Zn Zn Zn Zn Sb Sb Sb Sb Zn Zn Zn Zn Sb Sb Sb Sb Zn Zn Zn Zn Sb Sb Sb Sb Zn Zn Sc Si Sc Sc Si Sc Si Sc Sc Si Sc Sc Si Sc Si Sc Sc Si Sc Sc Si Sc Si Sc Sc Si Sc Sc Si Sc Si Sc Sc Si Sc Sc Si Sc Si Sc Sc Si Sc Sc Si Sc Si Sc Sc Si Sc Sc Si Sc Si Sc Sc Si Sc Sc Si Sc Si Sc Sc Si Sc Sc Si Sc Si Sc Sc Si Sc Sc Si Sc Si Sc Sc Si Sc Sc Si Sc Si Sc Sc Si Sc Sc Si Sc Si Sc", "substrate_atoms": 144, "positions_from_the_learned_potential_A": [[-9.09, 6.66, 8.14], [-12.61, 2.82, 8.17], [-8.43, 4.36, 7.2], [-7.07, 0.52, 7.2], [-10.18, 3.23, 9.11], [-11.51, 7.08, 9.11], [-8.66, 1.14, 9.37], [-6.86, 5.0, 9.38], [-12.08, 0.86, 11.22], [-9.6, 4.7, 11.22], [-7.12, 3.23, 11.38], [-8.36, 7.07, 11.38], [-11.51, 4.49, 13.14], [-10.17, 0.64, 13.14], [-6.44, 6.88, 13.28], [-9.05, 3.04, 13.28], [-9.53, 6.88, 15.28], [-12.15, 3.04, 15.28], [-8.41, 4.49, 15.42], [-7.08, 0.64, 15.42], [-10.17, 3.21, 17.19], [-11.51, 7.05, 17.19], [-9.05, 0.81, 17.33], [-6.44, 4.65, 17.33], [-12.15, 0.81, 19.33], [-9.53, 4.65, 19.33], [-7.08, 3.21, 19.47], [-8.41, 7.05, 19.47], [-11.51, 4.49, 21.24], [-10.17, 0.64, 21.24], [-6.44, 6.88, 21.38], [-9.05, 3.04, 21.38], [-9.53, 6.88, 23.38], [-12.15, 3.04, 23.38], [-8.41, 4.49, 23.51], [-7.08, 0.64, 23.51], [-10.11, 3.28, 25.37], [-11.5, 7.12, 25.31], [-9.1, 0.84, 25.37], [-6.37, 4.69, 25.45], [-12.56, 0.86, 27.32], [-9.43, 4.77, 27.48], [-6.21, 3.66, 27.94], [-8.37, 7.32, 27.75], [-11.99, 5.09, 28.51], [-10.44, 1.24, 28.84], [-7.78, 5.23, 29.48], [-9.38, 3.46, 29.71], [-2.89, 6.66, 8.14], [-6.41, 2.82, 8.17], [-2.24, 4.36, 7.2], [-0.87, 0.52, 7.2], [-3.98, 3.23, 9.11], [-5.32, 7.08, 9.11], [-2.47, 1.14, 9.37], [-0.66, 5.0, 9.38], [-5.89, 0.86, 11.22], [-3.4, 4.7, 11.22], [-0.93, 3.23, 11.38], [-2.17, 7.07, 11.38], [-5.31, 4.49, 13.14], [-3.98, 0.64, 13.14], [-0.24, 6.88, 13.28], [-2.86, 3.04, 13.28], [-3.34, 6.88, 15.28], [-5.95, 3.04, 15.28], [-2.22, 4.49, 15.42], [-0.88, 0.64, 15.42], [-3.98, 3.21, 17.19], [-5.31, 7.05, 17.19], [-2.86, 0.81, 17.33], [-0.24, 4.65, 17.33], [-5.95, 0.81, 19.33], [-3.34, 4.65, 19.33], [-0.88, 3.21, 19.47], [-2.22, 7.05, 19.47], [-5.31, 4.49, 21.24], [-3.98, 0.64, 21.24], [-0.24, 6.88, 21.38], [-2.86, 3.04, 21.38], [-3.34, 6.88, 23.38], [-5.95, 3.04, 23.38], [-2.22, 4.49, 23.51], [-0.88, 0.64, 23.51], [-3.98, 3.18, 25.21], [-5.32, 7.14, 25.35], [-2.89, 0.81, 25.36], [-0.18, 4.73, 25.34], [-6.09, 1.02, 27.49], [-3.59, 4.24, 27.64], [-1.09, 3.32, 27.34], [-2.36, 6.87, 27.39], [-5.98, 4.96, 31.51], [-4.48, 7.41, 29.37], [-0.5, 7.36, 29.34], [-3.1, 5.05, 29.93], [-15.28, 6.66, 8.14], [-0.22, 2.82, 8.17], [-14.62, 4.36, 7.2], [-13.26, 0.52, 7.2], [-16.37, 3.23, 9.11], [-17.71, 7.08, 9.11], [-14.86, 1.14, 9.37], [-13.05, 5.0, 9.38], [-18.28, 0.86, 11.22], [-15.79, 4.7, 11.22], [-13.32, 3.23, 11.38], [-14.56, 7.07, 11.38], [-17.7, 4.49, 13.14], [-16.37, 0.64, 13.14], [-12.63, 6.88, 13.28], [-15.24, 3.04, 13.28], [-15.73, 6.88, 15.28], [-18.34, 3.04, 15.28], [-14.6, 4.49, 15.42], [-13.27, 0.64, 15.42], [-16.37, 3.21, 17.19], [-17.7, 7.05, 17.19], [-15.24, 0.81, 17.33], [-12.63, 4.65, 17.33], [-18.34, 0.81, 19.33], [-15.73, 4.65, 19.33], [-13.27, 3.21, 19.47], [-14.6, 7.05, 19.47], [-17.7, 4.49, 21.24], [-16.37, 0.64, 21.24], [-12.63, 6.88, 21.38], [-15.24, 3.04, 21.38], [-15.73, 6.88, 23.38], [-18.34, 3.04, 23.38], [-14.6, 4.49, 23.51], [-13.27, 0.64, 23.51], [-16.41, 3.24, 25.31], [-17.67, 7.09, 25.31], [-15.29, 0.82, 25.47], [-12.52, 4.73, 25.27], [-0.08, 0.93, 27.17], [-15.5, 4.73, 28.6], [-13.75, 3.26, 27.13], [-14.72, 7.31, 28.33], [-18.05, 4.93, 29.15], [-16.97, 1.37, 29.36], [-14.86, 0.82, 31.1], [-13.92, 3.02, 29.9], [-3.47, 0.78, 43.2], [-2.38, 3.12, 42.9], [-0.1, 1.54, 42.72], [-6.79, 7.48, 42.17], [-6.69, 4.81, 42.34], [-3.87, 5.36, 42.13], [-1.6, 7.06, 41.84], [-5.46, 2.66, 41.23], [-0.74, 4.57, 41.2], [-4.56, 0.18, 40.69], [-2.11, 1.75, 40.5], [-17.96, 7.36, 40.2], [-17.93, 2.48, 40.2], [-5.85, 5.55, 39.78], [-3.48, 4.03, 39.67], [-7.4, 0.74, 39.06], [-2.64, 6.49, 39.08], [-6.54, 3.2, 38.46], [-4.12, 1.67, 38.32], [-1.35, 3.7, 37.97], [-1.34, 0.89, 37.98], [-7.87, 5.52, 37.6], [-5.44, 7.05, 37.49], [-0.05, 6.47, 36.89], [-4.61, 4.59, 36.83], [-17.8, 4.02, 36.24], [-6.08, 1.7, 36.13], [-3.28, 7.37, 35.79], [-3.28, 2.49, 35.79], [-0.51, 1.74, 35.37], [-7.41, 4.02, 35.26], [-1.96, 4.61, 34.73], [-6.58, 6.46, 34.51], [-1.17, 7.1, 34.05], [-8.12, 1.67, 33.92], [-5.05, 3.63, 33.81], [-5.38, 0.93, 33.37], [-2.57, 1.61, 33.19], [-0.18, 3.23, 32.93], [-3.8, 6.55, 32.53], [-17.69, 0.78, 32.45], [-2.76, 4.01, 32.11], [-0.69, 5.73, 31.66], [-7.13, 7.53, 31.19], [-7.52, 2.42, 31.33], [-4.69, 2.29, 30.7], [-2.25, 0.33, 30.87], [-1.1, 2.69, 30.23], [-12.76, 4.63, 43.2], [-11.67, 6.96, 42.9], [-9.39, 5.38, 42.72], [-16.08, 3.63, 42.17], [-15.98, 0.97, 42.34], [-13.16, 1.52, 42.13], [-10.89, 3.22, 41.84], [-14.75, 6.5, 41.23], [-10.03, 0.73, 41.2], [-13.85, 4.02, 40.69], [-11.4, 5.6, 40.5], [-8.66, 3.52, 40.2], [-8.64, 6.33, 40.2], [-15.14, 1.71, 39.78], [-12.77, 0.18, 39.67], [-16.69, 4.58, 39.06], [-11.94, 2.64, 39.08], [-15.83, 7.05, 38.46], [-13.41, 5.51, 38.32], [-10.64, 7.54, 37.97], [-10.63, 4.73, 37.98], [-17.16, 1.68, 37.6], [-14.73, 3.2, 37.49], [-9.34, 2.63, 36.89], [-13.9, 0.75, 36.83], [-8.51, 0.17, 36.24], [-15.37, 5.54, 36.13], [-12.55, 3.51, 35.86], [-12.6, 6.32, 35.81], [-9.81, 5.54, 35.38], [-16.71, 0.2, 35.29], [-11.31, 0.72, 34.7], [-15.84, 2.66, 34.68], [-10.57, 3.2, 34.06], [-17.44, 5.52, 33.99], [-14.52, 7.54, 33.7], [-14.78, 4.82, 33.38], [-11.9, 5.54, 33.25], [-9.36, 7.04, 32.99], [-13.25, 2.66, 32.63], [-8.74, 4.54, 32.41], [-12.44, 0.15, 31.94], [-10.2, 1.69, 31.7], [-16.4, 3.56, 31.29], [-16.27, 6.28, 31.72], [-13.78, 5.74, 30.78], [-11.5, 4.02, 31.05], [-10.33, 6.45, 30.32]], "relaxed_positions_A": [[-9.09, 6.66, 8.14], [-12.61, 2.82, 8.17], [-8.43, 4.36, 7.2], [-7.07, 0.52, 7.2], [-10.18, 3.23, 9.11], [-11.51, 7.08, 9.11], [-8.66, 1.14, 9.37], [-6.86, 5.0, 9.38], [-12.08, 0.86, 11.22], [-9.6, 4.7, 11.22], [-7.12, 3.23, 11.38], [-8.36, 7.07, 11.38], [-11.51, 4.49, 13.14], [-10.17, 0.64, 13.14], [-6.44, 6.88, 13.28], [-9.05, 3.04, 13.28], [-9.53, 6.88, 15.28], [-12.15, 3.04, 15.28], [-8.41, 4.49, 15.42], [-7.08, 0.64, 15.42], [-10.17, 3.21, 17.19], [-11.51, 7.05, 17.19], [-9.05, 0.81, 17.33], [-6.44, 4.65, 17.33], [-12.15, 0.81, 19.33], [-9.53, 4.65, 19.33], [-7.08, 3.21, 19.47], [-8.41, 7.05, 19.47], [-11.51, 4.49, 21.24], [-10.17, 0.64, 21.24], [-6.44, 6.88, 21.38], [-9.05, 3.04, 21.38], [-9.53, 6.88, 23.38], [-12.15, 3.04, 23.38], [-8.41, 4.49, 23.51], [-7.08, 0.64, 23.51], [-10.1, 3.28, 25.37], [-11.52, 7.14, 25.34], [-9.11, 0.82, 25.36], [-6.41, 4.72, 25.41], [-12.55, 0.86, 27.42], [-9.35, 4.68, 27.5], [-6.36, 3.64, 27.81], [-8.36, 7.31, 27.72], [-11.9, 5.02, 28.57], [-10.38, 1.22, 28.87], [-7.75, 5.25, 29.51], [-9.33, 3.45, 29.79], [-2.89, 6.66, 8.14], [-6.41, 2.82, 8.17], [-2.24, 4.36, 7.2], [-0.87, 0.52, 7.2], [-3.98, 3.23, 9.11], [-5.32, 7.08, 9.11], [-2.47, 1.14, 9.37], [-0.66, 5.0, 9.38], [-5.89, 0.86, 11.22], [-3.4, 4.7, 11.22], [-0.93, 3.23, 11.38], [-2.17, 7.07, 11.38], [-5.31, 4.49, 13.14], [-3.98, 0.64, 13.14], [-0.24, 6.88, 13.28], [-2.86, 3.04, 13.28], [-3.34, 6.88, 15.28], [-5.95, 3.04, 15.28], [-2.22, 4.49, 15.42], [-0.88, 0.64, 15.42], [-3.98, 3.21, 17.19], [-5.31, 7.05, 17.19], [-2.86, 0.81, 17.33], [-0.24, 4.65, 17.33], [-5.95, 0.81, 19.33], [-3.34, 4.65, 19.33], [-0.88, 3.21, 19.47], [-2.22, 7.05, 19.47], [-5.31, 4.49, 21.24], [-3.98, 0.64, 21.24], [-0.24, 6.88, 21.38], [-2.86, 3.04, 21.38], [-3.34, 6.88, 23.38], [-5.95, 3.04, 23.38], [-2.22, 4.49, 23.51], [-0.88, 0.64, 23.51], [-3.98, 3.18, 25.21], [-5.32, 7.13, 25.33], [-2.88, 0.81, 25.37], [-0.14, 4.7, 25.35], [-6.08, 1.01, 27.47], [-3.6, 4.17, 27.69], [-1.07, 3.32, 27.34], [-2.35, 6.86, 27.36], [-5.93, 4.82, 31.46], [-4.43, 7.43, 29.35], [-0.5, 7.37, 29.37], [-3.38, 4.9, 30.02], [-15.28, 6.66, 8.14], [-0.22, 2.82, 8.17], [-14.62, 4.36, 7.2], [-13.26, 0.52, 7.2], [-16.37, 3.23, 9.11], [-17.71, 7.08, 9.11], [-14.86, 1.14, 9.37], [-13.05, 5.0, 9.38], [-18.28, 0.86, 11.22], [-15.79, 4.7, 11.22], [-13.32, 3.23, 11.38], [-14.56, 7.07, 11.38], [-17.7, 4.49, 13.14], [-16.37, 0.64, 13.14], [-12.63, 6.88, 13.28], [-15.24, 3.04, 13.28], [-15.73, 6.88, 15.28], [-18.34, 3.04, 15.28], [-14.6, 4.49, 15.42], [-13.27, 0.64, 15.42], [-16.37, 3.21, 17.19], [-17.7, 7.05, 17.19], [-15.24, 0.81, 17.33], [-12.63, 4.65, 17.33], [-18.34, 0.81, 19.33], [-15.73, 4.65, 19.33], [-13.27, 3.21, 19.47], [-14.6, 7.05, 19.47], [-17.7, 4.49, 21.24], [-16.37, 0.64, 21.24], [-12.63, 6.88, 21.38], [-15.24, 3.04, 21.38], [-15.73, 6.88, 23.38], [-18.34, 3.04, 23.38], [-14.6, 4.49, 23.51], [-13.27, 0.64, 23.51], [-16.38, 3.2, 25.29], [-17.69, 7.08, 25.31], [-15.27, 0.75, 25.53], [-12.51, 4.73, 25.25], [-0.1, 0.92, 27.2], [-15.51, 4.74, 28.67], [-13.72, 3.31, 27.18], [-14.78, 7.29, 28.22], [-18.07, 4.9, 29.16], [-16.94, 1.39, 29.32], [-14.92, 0.79, 31.17], [-14.01, 2.93, 29.89], [-3.44, 0.77, 43.27], [-2.35, 3.1, 42.98], [-0.06, 1.52, 42.79], [-6.76, 7.46, 42.24], [-6.66, 4.8, 42.41], [-3.83, 5.35, 42.2], [-1.57, 7.05, 41.91], [-5.43, 2.64, 41.3], [-0.71, 4.56, 41.27], [-4.53, 0.16, 40.76], [-2.08, 1.74, 40.57], [-17.92, 7.35, 40.27], [-17.9, 2.47, 40.27], [-5.82, 5.54, 39.86], [-3.44, 4.01, 39.74], [-7.37, 0.72, 39.13], [-2.61, 6.47, 39.15], [-6.51, 3.18, 38.54], [-4.09, 1.65, 38.39], [-1.32, 3.68, 38.05], [-1.31, 0.87, 38.05], [-7.83, 5.51, 37.67], [-5.41, 7.03, 37.56], [-0.02, 6.46, 36.97], [-4.58, 4.58, 36.9], [-17.77, 4.0, 36.31], [-6.05, 1.68, 36.2], [-3.24, 7.36, 35.86], [-3.24, 2.47, 35.89], [-0.46, 1.72, 35.4], [-7.36, 4.01, 35.33], [-1.92, 4.59, 34.8], [-6.57, 6.46, 34.6], [-1.15, 7.07, 34.09], [-8.11, 1.65, 33.99], [-5.05, 3.59, 33.88], [-5.38, 0.9, 33.39], [-2.61, 1.56, 33.3], [-0.24, 3.21, 32.94], [-3.79, 6.5, 32.58], [-17.71, 0.76, 32.46], [-2.7, 3.95, 32.22], [-0.71, 5.71, 31.69], [-7.09, 7.47, 31.27], [-7.45, 2.37, 31.41], [-4.61, 2.21, 30.85], [-2.27, 0.31, 30.93], [-1.18, 2.7, 30.25], [-12.73, 4.61, 43.27], [-11.64, 6.95, 42.98], [-9.36, 5.37, 42.79], [-16.05, 3.62, 42.24], [-15.95, 0.95, 42.41], [-13.13, 1.5, 42.2], [-10.86, 3.2, 41.91], [-14.72, 6.49, 41.3], [-10.0, 0.71, 41.27], [-13.82, 4.01, 40.76], [-11.37, 5.58, 40.57], [-8.63, 3.5, 40.27], [-8.61, 6.31, 40.27], [-15.11, 1.69, 39.86], [-12.73, 0.17, 39.74], [-16.66, 4.57, 39.13], [-11.9, 2.63, 39.15], [-15.8, 7.03, 38.54], [-13.38, 5.5, 38.39], [-10.61, 7.53, 38.05], [-10.6, 4.72, 38.05], [-17.12, 1.66, 37.67], [-14.7, 3.19, 37.56], [-9.31, 2.61, 36.97], [-13.87, 0.73, 36.9], [-8.48, 0.16, 36.31], [-15.34, 5.52, 36.2], [-12.52, 3.5, 35.91], [-12.55, 6.31, 35.88], [-9.77, 5.51, 35.42], [-16.69, 0.17, 35.33], [-11.28, 0.7, 34.72], [-15.8, 2.63, 34.73], [-10.54, 3.19, 34.08], [-17.46, 5.46, 34.03], [-14.5, 7.49, 33.73], [-14.78, 4.79, 33.37], [-11.91, 5.53, 33.3], [-9.34, 7.02, 33.04], [-13.24, 2.63, 32.63], [-8.69, 4.54, 32.44], [-12.42, 0.12, 31.96], [-10.15, 1.65, 31.75], [-16.42, 3.5, 31.33], [-16.29, 6.23, 31.71], [-13.75, 5.69, 30.8], [-11.45, 4.01, 31.11], [-10.32, 6.43, 30.38]], "largest_force_eV_per_A": 0.071}, "notes_on_the_results": {"warnings": ["The Fermi level has reached r²SCAN's own valence band, whose carriers hold it back, so the barriers are less sure. The edges are read just behind the relaxed atoms.", "The joined cell has rearranged, moving an atom of Zn in ZnSb by 3.3 Å, and another search could end elsewhere.", "The crystals have begun to react or mix, and the values include that. These atoms have lost at least half of their shortest bonds to their own crystal, and are bonded to the other: 1 Sb of ZnSb (from Zn to Sc).", "The comparison with measurements had no search of the whole zone, and took every spin–orbit shift from r²SCAN, so it doesn't test how the edges of ZnSb are found here."]}, "run_times": ["structure search with the learned potential PET-MAD and D3 (240 atoms): 472 s on 16 vCPUs (Intel Xeon).", "r²SCAN+rVV10 potentials and edges of a bulk crystal in our DFT code (16 atoms): 7 s on 16 vCPUs (AMD EPYC).", "HSE06 band edges of a bulk crystal in our DFT code (16 atoms): 23 s on 16 vCPUs (AMD EPYC).", "r²SCAN+rVV10 relaxation of a slab in our DFT code, 7 runs (96 to 240 atoms): 111 to 2,254 s each on 16 vCPUs (AMD EPYC, Intel Xeon).", "r²SCAN+rVV10 single point of a slab in our DFT code, 3 runs (240 atoms): 322 to 449 s each on 60 vCPUs (AMD EPYC, Intel Xeon).", "r²SCAN+rVV10 single point of a slab in our DFT code, 4 runs (96 to 144 atoms): 96 to 285 s each on 16 vCPUs (Intel Xeon).", "HSE06 band edges of ZnSb, at listed points and over the zone, in our DFT code (16 atoms): 21 s on 16 vCPUs (AMD EPYC)."]}